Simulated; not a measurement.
{"formula": "TaNi6Zn", "space_group": "P4/mmm", "property": "plasma frequency and Fermi velocity", "method": {"name": "r²SCAN", "program": "The DFT code and BoltzTraP2 26.3.1", "known_error": "In our tests on 28 metals, its plasma frequencies missed the measured ones by 13% in the median and were mostly too high, most of all in the magnets Fe and FeSn, at 1.7 and 2.6 times the measured."}, "notes": ["BoltzTraP2 interpolated the bands from 500 irreducible k-points. The sums over the Fermi surface are at 300 K, without spin–orbit coupling. The plasma frequency is Drude's, unscreened. All electrons are taken to have one mean free path λ, which isn't calculated. Correlations that make electrons heavier are left out.", "These are the figures of the magnetic order that is given, and can change much with that order."], "caution": "The crystal's structure or ground state is in some doubt; see the notes after the results.", "structure": {"cell": {"a": 3.607, "c": 7.05}, "sites": [["Ta", "1a", 0, 0, 0], ["Ni", "1c", 0.5, 0.5, 0], ["Ni", "1d", 0.5, 0.5, 0.5], ["Ni", "4i", 0, 0.5, 0.2547], ["Zn", "1b", 0, 0, 0.5]], "relaxed_in": "r²SCAN", "starting_structure": "a guess, made by putting other elements into another crystal's structure, and relaxing or resizing it with learned potentials"}, "values": {"plasma_frequency_eV": 2.73, "rms_fermi_velocity_1e5_m_per_s": 2.45, "resistivity_times_mean_free_path_1e-16_ohm_m2": 21.4, "lowest_plasma_frequency_eV": 2.26, "highest_plasma_frequency_eV": 2.94, "resistivity_times_mean_free_path_along_best_axis_1e-16_ohm_m2": 19.7, "resistivity_times_mean_free_path_along_worst_axis_1e-16_ohm_m2": 25.9, "spin_polarisation_of_current_percent": 0}, "ground_state": {"method": "r²SCAN", "program": "dft", "energy_above_hull_meV_per_atom": 0, "magnetic_order": "ferromagnetic"}, "notes_on_the_results": {"notes": ["The plasma frequency is 2.94 eV in the ab plane and 2.26 along c, with a root mean square of 2.73.", "The resistivity times λ is 19.7 × 10⁻¹⁶ Ω m² in the ab plane and 25.9 along c, with a harmonic mean of 21.4.", "The mean plasma frequency is 1.94 eV for the majority spin and 1.93 eV for the minority spin, which add in squares. In these sums the two spins have 0.05 and 0.49 states per eV and atom, with root-mean-square velocities of 5.47 and 1.82 × 10⁵ m/s. With one relaxation time, the current's spin polarisation is 0%.", "The remaining notes are on the crystal's structure and ground state.", "DFT often gives a metal weak moments that the real one lacks, so this one's may not be real."]}, "run_times": {"this_property": ["r²SCAN single point with band energies, 5 runs (8 atoms, 968 k-points, spin-polarised): from 11 s (bands at 90 k-points) to 23 s (bands at 320 k-points) on 16 vCPUs (AMD EPYC), summing to 85 s.", "BoltzTraP2, band interpolation and Boltzmann transport, 3 runs (8 atoms, 16 bands): from 6 s (90 irreducible k-points) to 9 s (500 irreducible k-points) on 4 vCPUs (AMD EPYC), summing to 22 s.", "Together these used 24 vCPU-minutes."]}}